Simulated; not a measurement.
{"material": "I4₁/amd YSi₂(001) on Pnma SrHfO₃(010)", "family": "metals on semiconductors and insulators", "design": {"substrate": "SrHfO3", "film": "YSi2", "fit": 1}, "method": "One abrupt interface between two stoichiometric slabs in vacuum, at 0 K, with the film strained to the substrate. Indices are on the axes of each space group's standard setting. Each crystal was relaxed beforehand in r²SCAN+rVV10 in VASP. The learned potential PET-MAD ranked its faces and endings, and with D3 chose the arrangement, and but for magnetic metals and some other magnets set the film's thinning and inner displacements and each slab's far face, which DFT holds as they are. r²SCAN+rVV10 in our DFT code (PAW, 480 eV, dipole correction) relaxed up to 6 Å on each side of the interface, and the same atoms of each slab alone, for up to three pairs of endings. The values are those of the pair with the highest work of separation less the cost of its two cuts, which is the potential's less what the bare slabs gain in DFT. Band edges are those of the unstrained bulk crystals in HSE06, plus any spin–orbit shift from r²SCAN in VASP, lined up by the atoms' potentials in each slab's middle, and followed to the interface along any field there.", "check_against_measurements": {"summary": "The barriers were compared with published measurements on 249 pairs, whatever face was measured and with a pair's two barriers related by its measured gap, and were 0.45 eV off for electrons and 0.53 for holes (root mean square), with the largest misses on wide gaps. Their differences between two substrates under one metal beat predicting none, though for electrons only narrowly without the gaps of over 5 eV, but those between two metals on one substrate didn't: they were 0.44 eV off against 0.38, though 70% of those measured at 0.2 eV or more had the right sign. The works were compared with those of 62 pairs, mostly from liquid drops on ceramics or glass and then raised by 28% (the median by which the solid metals' calculated surface energies exceed their liquids' measured surface tensions), and were 0.76 J/m² too high on average, most of all on nitrides, SiC and diamond, and their differences were worse than predicting none (1.04 against 0.54 J/m²). The dipole is unchecked. Where two metals' barriers were calculated to differ by 0.65 eV or more, the measured difference was typically a third of that, so a ranking of metals is the calculation's, and may not hold in real contacts. The 25 electron barriers that were calculated at 0.6 eV or less, with 1.5 eV or more for holes, were 0.5 eV too low on average. About a fifth of the library was added after this comparison: most of its magnets, ordered alloys and semimetals, every crystal of over 24 atoms, and those with Pr, Nd or a noble gas. Eleven electron barriers with those metals, seven of them Cr's, were then 0.77 eV off, or 0.43 without Cr on BN, which was 2.2 eV too low. Three more were stopped unfinished.", "properties": {"electron barrier": {"bar": "missed, with an error in a change of substrate of 0.63 eV, against a bar of 0.40 and 1.31 for predicting no change", "least_change_taken_as_resolved": "0.65 eV"}, "hole barrier": {"bar": "missed, with an error in a change of substrate of 0.80 eV, against a bar of 0.40 and 1.71 for predicting no change", "least_change_taken_as_resolved": "0.8 eV"}}, "failed": {"a barrier's change between two metals on one substrate": "an error of 0.44 eV, against a bar of 0.40 and 0.38 for predicting no change", "work of separation": "an error in a change of 1.04 J/m², against a bar of 0.45 and 0.54 for predicting no change"}}, "known_limit": "Against measurements of liquid metals on crystals with a gap, this method's works of separation did worse than predicting no change. They are those of ideal, clean faces, and can be many times the measured ones, above all on diamond, SiC and nitrides.", "warnings": ["Nothing tests how far the two crystals would react in time, or whether this interface could be grown. Other faces, endings or oxygen contents can give very different values."], "substrate": {"formula": "SrHfO3", "space_group": "Pnma", "lattice_lengths_A": [5.779, 8.146, 5.761], "face": "(010)", "cells_in_the_ending": 1, "outer_planes_before_relaxing": "Hf₂O₂, O₂ at 0.6 Å, Sr₂O₂ at 2.3 Å", "on_the_relaxed_bare_face": "each element's outermost atom lies at a depth of 0.0 Å for O, 0.3 Å for Hf and 2.1 Å for Sr", "hse06_gap_eV": 5.74, "r2scan_rvv10_gap_without_spin_orbit_coupling_eV": 4.77, "spin_orbit_coupling_included": true, "bare_ionisation_energy_eV": 6.8, "bare_electron_affinity_eV": 1.06}, "film": {"formula": "YSi2", "space_group": "I4_1/amd", "lattice_lengths_A": [3.953, 3.953, 14.593], "face": "(001)", "cells_in_the_ending": 1, "outer_planes_before_relaxing": "Si, Y at 1.2 Å, Si at 2.4 Å", "on_the_relaxed_bare_face": "each element's outermost atom lies at a depth of 0.0 Å for Si and 1.1 Å for Y", "note": "The lattice lengths are the unstrained crystal's, and the bare levels the strained film's.", "bare_work_function_eV": 4.64}, "fit": "2 cells of YSi₂(001) on 1 of SrHfO₃(010), with [110] along [001], in 33.3 Å² and 74 atoms; the film is strained by +3.4% and +3.1% in the plane and −5.0% along its normal", "values": {"electron_barrier_eV": 2.15, "hole_barrier_eV": 3.59, "work_of_separation_J_per_m2": 1.28, "shortest_distance_across_A": 1.79, "interface_dipole_eV": 1.43}, "standard_errors": {}, "definitions": {"electron_barrier_eV": "The substrate's conduction edge less the Fermi level.", "hole_barrier_eV": "The Fermi level less the substrate's valence edge.", "work_of_separation_J_per_m2": "The energy to part the interface into two relaxed slabs, with the film still strained.", "shortest_distance_across_A": "The shortest distance between an atom of the substrate and one of the film.", "interface_dipole_eV": "How far joining raises the film's levels against the substrate's, from where a common vacuum level puts them."}, "search": ["the learned potential PET-MAD, with D3's dispersion, relaxed 32 placings of 2 pairs of endings, and has a work of separation of 1.23 J/m² for this one", "SrHfO₃ ends, before relaxing and in one cell of its face, in Hf₂O₂, O₂ at 0.6 Å, Sr₂O₂ at 2.3 Å", "YSi₂ ends, before relaxing and in one cell of its face, in Si, Y at 1.2 Å, Si at 2.4 Å"], "other_endings": ["in the same DFT with SrHfO₃ ending in Sr₂O₂, Hf₂O₂ at 1.9 Å, O₂ at 2.3 Å, which ranks 0.43 J/m² behind: electron barrier 1.07 eV, hole barrier 4.67 eV, dipole +4.05 eV and work of separation 0.85 J/m², with a bare ionisation energy of 5.26 eV for SrHfO₃ and Si–O nearest across (its joined cell's furthest atom, of Si, moved 0.31 Å)"], "bonding": "shortest distance across 1.79 Å (Si–O, the film's atom first); contacts within 1.17 times their covalent radii and 0.7 Å of both atoms' shortest: Si–O 3.0 per nm² at 1.79 Å, Y–O 3.0 per nm² at 2.39 Å, Si–Hf 6.0 per nm² at 2.91 Å", "structure": {"cell_A": [[5.761, 0.0, 0.0], [0.0, 5.779, 0.0], [0.0, 0.0, 46.08]], "symbols": "Sr Sr O O O O Hf Hf O O Sr Sr O O O O Hf Hf O O Sr Sr O O O O Hf Hf O O Sr Sr O O O O Hf Hf O O Sr Sr O O O O Hf Hf O O Si Y Si Si Y Si Si Y Si Si Y Si Si Y Si Si Y Si Si Y Si Si Y Si", "substrate_atoms": 50, "positions_from_the_learned_potential_A": [[3.0, 0.22, 6.7], [5.65, 3.11, 6.7], [3.24, 2.73, 6.56], [5.4, 5.62, 6.56], [1.18, 1.71, 8.32], [1.71, 4.6, 8.32], [0.01, 0.02, 8.55], [2.87, 2.91, 8.55], [4.58, 4.08, 8.84], [4.07, 1.19, 8.84], [2.9, 5.63, 10.65], [5.74, 2.74, 10.65], [2.5, 2.99, 10.63], [0.39, 0.1, 10.63], [4.14, 1.26, 12.37], [4.5, 4.15, 12.37], [2.88, 2.89, 12.67], [0.0, 0.0, 12.67], [1.62, 4.52, 12.96], [1.26, 1.63, 12.96], [2.85, 0.14, 14.7], [0.03, 3.03, 14.7], [3.27, 2.81, 14.7], [5.37, 5.7, 14.7], [1.26, 1.63, 16.45], [1.62, 4.52, 16.45], [0.0, 0.0, 16.74], [2.88, 2.89, 16.74], [4.5, 4.15, 17.03], [4.14, 1.26, 17.03], [2.91, 5.64, 18.77], [5.73, 2.75, 18.77], [2.49, 2.97, 18.77], [0.39, 0.08, 18.77], [4.14, 1.25, 20.53], [4.53, 4.13, 20.54], [2.87, 2.89, 20.81], [0.01, 5.76, 20.81], [1.67, 4.56, 21.06], [1.25, 1.64, 21.11], [2.89, 0.15, 22.85], [5.73, 2.87, 22.88], [3.25, 2.82, 22.85], [5.38, 5.76, 22.85], [1.41, 1.48, 24.74], [1.47, 4.37, 24.22], [0.07, 5.71, 24.85], [2.81, 2.98, 24.85], [4.36, 4.3, 25.24], [4.3, 1.42, 24.91], [0.01, 2.92, 39.52], [2.89, 2.92, 38.46], [0.02, 2.92, 37.25], [1.46, 1.47, 36.08], [1.45, 4.36, 34.91], [1.45, 1.48, 33.79], [2.89, 2.92, 32.65], [0.01, 2.91, 31.52], [2.93, 2.89, 30.36], [1.47, 4.37, 29.28], [1.43, 1.47, 27.84], [1.46, 4.36, 27.03], [2.89, 0.03, 39.52], [0.01, 0.03, 38.46], [2.9, 0.03, 37.25], [4.34, 4.36, 36.08], [4.34, 1.47, 34.91], [4.34, 4.37, 33.79], [0.01, 0.03, 32.65], [2.9, 0.04, 31.52], [5.73, 0.04, 30.35], [4.33, 1.47, 29.15], [4.35, 4.31, 27.62], [4.29, 1.41, 26.73]], "relaxed_positions_A": [[3.0, 0.22, 6.7], [5.65, 3.11, 6.7], [3.24, 2.73, 6.56], [5.4, 5.62, 6.56], [1.18, 1.71, 8.32], [1.71, 4.6, 8.32], [0.01, 0.02, 8.55], [2.87, 2.91, 8.55], [4.58, 4.08, 8.84], [4.07, 1.19, 8.84], [2.9, 5.63, 10.65], [5.74, 2.74, 10.65], [2.5, 2.99, 10.63], [0.39, 0.1, 10.63], [4.14, 1.26, 12.37], [4.5, 4.15, 12.37], [2.88, 2.89, 12.67], [0.0, 0.0, 12.67], [1.62, 4.52, 12.96], [1.26, 1.63, 12.96], [2.85, 0.14, 14.7], [0.03, 3.03, 14.7], [3.27, 2.81, 14.7], [5.37, 5.7, 14.7], [1.26, 1.63, 16.45], [1.62, 4.52, 16.45], [0.0, 0.0, 16.74], [2.88, 2.89, 16.74], [4.5, 4.15, 17.03], [4.14, 1.26, 17.03], [2.91, 5.64, 18.77], [5.73, 2.75, 18.77], [2.49, 2.97, 18.77], [0.39, 0.08, 18.77], [4.14, 1.26, 20.53], [4.53, 4.13, 20.54], [2.87, 2.89, 20.81], [0.02, 5.76, 20.81], [1.67, 4.56, 21.05], [1.25, 1.64, 21.11], [2.89, 0.16, 22.85], [5.73, 2.87, 22.87], [3.25, 2.84, 22.85], [5.38, 5.77, 22.85], [1.43, 1.47, 24.78], [1.46, 4.37, 24.19], [0.07, 5.71, 24.85], [2.81, 3.0, 24.85], [4.34, 4.34, 25.25], [4.32, 1.46, 24.89], [-0.0, 2.91, 39.5], [2.89, 2.91, 38.43], [0.02, 2.9, 37.22], [1.45, 1.45, 36.05], [1.45, 4.35, 34.88], [1.45, 1.46, 33.76], [2.89, 2.91, 32.62], [0.01, 2.91, 31.54], [2.93, 2.89, 30.33], [1.44, 4.35, 29.28], [1.45, 1.46, 27.85], [1.45, 4.35, 27.02], [2.88, 0.02, 39.5], [0.01, 0.02, 38.43], [2.9, 0.02, 37.22], [4.33, 4.34, 36.05], [4.33, 1.46, 34.88], [4.33, 4.35, 33.76], [0.01, 0.02, 32.62], [2.89, 0.02, 31.54], [5.73, 0.04, 30.33], [4.32, 1.46, 29.12], [4.33, 4.35, 27.64], [4.32, 1.46, 26.69]], "largest_force_eV_per_A": 0.006}, "run_times": ["structure search with the learned potential PET-MAD and D3 (74 atoms): 249 s on 16 vCPUs (AMD EPYC).", "r²SCAN+rVV10 potentials and edges of a bulk crystal in our DFT code (20 atoms): 13 s on 16 vCPUs (AMD EPYC).", "HSE06 band edges of a bulk crystal in our DFT code (20 atoms): 32 s on 60 vCPUs (AMD EPYC).", "r²SCAN+rVV10 relaxation of a slab in our DFT code, 5 runs (24 to 74 atoms): 41 to 291 s each on 16 vCPUs (AMD EPYC, Intel Xeon).", "r²SCAN+rVV10 single point of a slab in our DFT code, 5 runs (24 to 74 atoms): 29 to 388 s each on 16 vCPUs (AMD EPYC, Intel Xeon)."]}